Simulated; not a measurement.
{"series": "Adsorption of aromatic rings on bare α-Al₂O₃(0001)", "what_changes": "the ring", "about": "These values are gathered from the members' own records, and the series may have further members that aren't given here. A pair of members is compared in the methods that have both. The methods disagree on it if two put it in opposite orders, each by more than any stated margin, and it's otherwise too close to tell if one is within that margin. Signs are counted likewise. A percentage is null where the mean size is within the margin. Agreement between methods doesn't show that they're right.", "quantities": [{"quantity": "adsorption energy, in eV", "methods_and_checks": ["Plane-wave PAW DFT, with one adsorbate in a periodic slab's cell. A learned potential proposed the poses, r²SCAN+rVV10 relaxed the best, and the other functionals took its lowest structure, which they relaxed again on metals and left as it was elsewhere, so another form may be lower in them. Each value is for the lowest structure found in which the adsorbate stays whole, counted from the clean slab and the free adsorbate, and is negative for binding. A member that reacted in every start, or in effect in its lowest structure, is missing. Reactions weren't searched for and no barrier was calculated, so a member with no remark on a lower product may be only metastable too. Members can also differ in their cell, as each one's coverage shows, and unlike surfaces in their slab's thickness and in how fully they're ended."], "members": [{"member": "C6H6", "note": "0.7 per nm²; C bonded to the surface's Al at 2.28 Å", "r²SCAN+rVV10": -1.01, "rev-vdW-DF2": -0.87, "RPBE-D3": -0.91, "HSE06-D3": -1.15, "ωB97M-V": -1.05}, {"member": "pyridine", "note": "0.7 per nm²; N bonded to the surface's Al at 1.95 Å", "r²SCAN+rVV10": -2.03, "rev-vdW-DF2": -1.88, "RPBE-D3": -1.82, "HSE06-D3": -2.13, "ωB97M-V": -2.03}, {"member": "pyrrole", "note": "0.7 per nm²; C bonded to the surface's Al at 2.23 Å", "r²SCAN+rVV10": -1.39, "rev-vdW-DF2": -1.22, "RPBE-D3": -1.24, "HSE06-D3": -1.5, "ωB97M-V": -1.42}, {"member": "thiophene", "note": "0.7 per nm²; C bonded to the surface's Al at 2.26 Å; its class is unchecked against measurements", "r²SCAN+rVV10": -1.07, "rev-vdW-DF2": -0.94, "RPBE-D3": -0.96, "HSE06-D3": -1.22, "ωB97M-V": -1.11}, {"member": "benzotriazole", "note": "0.7 per nm²; N bonded to the surface's Al at 1.97 Å, hydrogen-bonded", "r²SCAN+rVV10": -2.06, "rev-vdW-DF2": -1.9, "RPBE-D3": -1.88, "HSE06-D3": -2.15, "ωB97M-V": -1.96}], "agreement": {"margin": 0.05, "all methods": {"on_each_member's_sign": {"agree": 5, "disagree": 0}, "on_each_pair's_order": {"agree": 8, "disagree": 1, "too_close_to_tell": 1}}, "rev-vdW-DF2 against r²SCAN+rVV10": {"on_each_member's_sign": {"agree": 5, "disagree": 0}, "on_each_pair's_order": {"agree": 9, "disagree": 0, "too_close_to_tell": 1}, "mean_difference": 0.15, "mean_absolute_difference_as_percent_of_the_mean_size": 9.9, "mean_absolute_difference_in_changes_between_members_as_percent_of_their_mean_size": 3.3}, "RPBE-D3 against r²SCAN+rVV10": {"on_each_member's_sign": {"agree": 5, "disagree": 0}, "on_each_pair's_order": {"agree": 8, "disagree": 0, "too_close_to_tell": 2}, "mean_difference": 0.15, "mean_absolute_difference_as_percent_of_the_mean_size": 9.9, "mean_absolute_difference_in_changes_between_members_as_percent_of_their_mean_size": 9.5}, "HSE06-D3 against r²SCAN+rVV10": {"on_each_member's_sign": {"agree": 5, "disagree": 0}, "on_each_pair's_order": {"agree": 9, "disagree": 0, "too_close_to_tell": 1}, "mean_difference": -0.118, "mean_absolute_difference_as_percent_of_the_mean_size": 7.8, "mean_absolute_difference_in_changes_between_members_as_percent_of_their_mean_size": 5.2}, "ωB97M-V against r²SCAN+rVV10": {"on_each_member's_sign": {"agree": 5, "disagree": 0}, "on_each_pair's_order": {"agree": 9, "disagree": 0, "too_close_to_tell": 1}, "mean_difference": -0.002, "mean_absolute_difference_as_percent_of_the_mean_size": 2.8, "mean_absolute_difference_in_changes_between_members_as_percent_of_their_mean_size": 10.5}}}]}